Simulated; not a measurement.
{"title": "P dissolved in Mo₃Al, between its sites and at its vacancies", "series": ["Light impurities in Mo₃Al, at Al vacancies", "Light impurities in Mo₃Al, at Mo vacancies", "Light impurities in Mo₃Al, between the sites", "P in intermetallic compounds, at vacancies", "P in intermetallic compounds, between the sites"], "method": "Plane-wave PAW DFT in VASP 6.6.1, in a neutral periodic cell of the ideal crystal, of fixed size, with no spin–orbit coupling. The supercells have no spin, though PBEsol tested the guest's main structures for a moment. The learned potentials PET-MAD-S 1.6 and PET-OMat-S 1.0 proposed structures and shaped the optimiser's steps, and give none of the values. r²SCAN relaxed them with quicker settings: a coarse 2×2×2 k-mesh, a smearing of 0.2 eV, a cutoff of 400 eV, and softer PAW datasets, some with fewer semicore shells. Those also gave the guest's force constants, by central differences with the host held still. Its final energies are single points at 500 eV, with the recommended or harder datasets, on a 4×4×4 mesh in the coarse mesh's density (Harris's energy), extrapolated from a smearing of 0.1 eV to none. For those each structure was given any symmetry that it had within 0.1 Å, and stretched to those datasets' lattice, which was relaxed at 800 eV. r²SCAN+rVV10, PBEsol and RPBE gave single points at those structures on the coarse mesh, stretched to each one's own lattice (for r²SCAN+rVV10 only to first order, by the pressure), and take r²SCAN's correction for the mesh and its force constants. Each relaxed its own gases and elements.", "search": "Each potential relaxed the guest from starts all over the crystal and within 2.8 Å of each vacancy, and shook the lowest forms. Forms with a neighbour of another element in the vacancy, and the guest at that neighbour's site, were also sought. r²SCAN screened the unlike low ones by single points, and relaxed the likeliest. A lower form can be missed, and the guest meets no other defect or guest. Twenty random cases were searched again, harder and from another seed but with the same potentials. They gave no lower interstitial, and one trap that was 0.04 eV lower. ", "definitions": "A solution energy is that of putting one guest atom in the crystal, in the lowest form found, and is positive where that costs energy. It's static unless it has the zero-point energies, of the guest and the gas alone. At a vacancy the guest may take the empty site or lie beside it, and the removed atom joins its own pure element (face-centred cubic Al; body-centred cubic Mo), so those energies are lower in a crystal that is poor in that element, and the sites are not for one equilibrium. A binding energy is that gained when an interstitial guest meets a vacancy that is already there. A solubility is the guests per host atom in equilibrium with 1 bar of each named gas, for an ideal gas and guests that don't meet. Above about −2 it only says how far the guest's activity must fall for the solution to be dilute, and any compound that the guest forms with the host would cap it. Values at a temperature count the guest's own harmonic vibrations and its equivalent places, but not the host's vibrations, expansion, melting or changes of phase, which can be worth a decade or two. A relaxation volume is the defect's swelling of the crystal at a fixed shape: the rise in the cell's pressure times its volume, over the bulk modulus for an even scaling of the perfect crystal. A free crystal's can differ much where the crystal is anisotropic or its atoms shift under pressure, and a small one even in sign. The strain energy is roughly what the even swelling would release, and hasn't been taken off.", "known_errors": "We found no sound measurement for this sort of guest and host, so these values are unchecked. In tests, a still finer mesh moved solution and binding energies by up to 0.07 eV (6%) in eight cases, harder datasets at 600 eV by up to 0.04 eV (1%) in six, and a self-consistent density moved five solution energies by up to 0.03 eV (1%). Seventeen metals' vacancies were within 3% of a second program's. The fine mesh's own correction can be 0.6 eV (20 to 60%), so the other methods, which borrow it, aren't wholly independent. The cell's size wasn't tested. Relaxation volumes come from the coarse mesh, and were up to 12% off for five interstitials, and probably about 20% for copper's vacancy, though one doubtful test gave 50%.", "host": {"name": "Mo₃Al", "structure": "Cr₃Si type (A15)", "space_group": "Pm-3n (223)", "r²SCAN lattice constants, Å": [4.952, 4.952, 4.952], "r²SCAN bulk modulus, under a uniform stretch with no relaxation, GPa": 235, "supercell": "128 sites, about 14 Å or more from their images", "formation energy, eV per atom": {"r²SCAN": -0.26, "r²SCAN+rVV10": -0.25, "PBEsol": -0.24, "RPBE": -0.24}, "r²SCAN mean Bader charges, e": {"Mo": -0.4, "Al": 1.19}}, "forms": {"as an interstitial": {"solution energy, eV": {"from P₂ gas": {"static": {"r²SCAN": 3.36, "r²SCAN+rVV10": 3.25, "PBEsol": 3.05, "RPBE": 3.37}, "with zero-point energies": {"r²SCAN": 3.42, "r²SCAN+rVV10": 3.3, "PBEsol": 3.1, "RPBE": 3.42}}, "from PH₃, leaving H₂": {"static": {"r²SCAN": 4.34, "r²SCAN+rVV10": 4.23, "PBEsol": 4.12, "RPBE": 4.17}, "with zero-point energies": {"r²SCAN": 4.17, "r²SCAN+rVV10": 4.06, "PBEsol": 3.97, "RPBE": 4.02}}}, "agreement": "r²SCAN, r²SCAN+rVV10, PBEsol and RPBE put the static solution energy from P₂ gas from 3.05 to 3.37 eV, a spread of 10% of r²SCAN's value.", "log₁₀ of the solubility in this form": {"under P₂": {"100 °C": {"r²SCAN": -50.4, "r²SCAN+rVV10": -48.9, "PBEsol": -46.2, "RPBE": -50.4}, "400 °C": {"r²SCAN": -29.9, "r²SCAN+rVV10": -29.0, "PBEsol": -27.6, "RPBE": -29.9}, "800 °C": {"r²SCAN": -20.3, "r²SCAN+rVV10": -19.8, "PBEsol": -18.9, "RPBE": -20.4}}, "under PH₃ and H₂": {"100 °C": {"r²SCAN": -56.7, "r²SCAN+rVV10": -55.2, "PBEsol": -53.9, "RPBE": -54.6}, "400 °C": {"r²SCAN": -31.0, "r²SCAN+rVV10": -30.1, "PBEsol": -29.4, "RPBE": -29.8}, "800 °C": {"r²SCAN": -18.9, "r²SCAN+rVV10": -18.4, "PBEsol": -17.9, "RPBE": -18.2}}}, "r²SCAN's lowest form": {"form": "The guest lies 1.3 Å from the nearest site, which is one of Mo. Site with no atom of its own within 0.7 Å: Mo (1.3 Å from the guest). An atom of Mo (2.1 Å from the guest) lies off the sites, or shares one.", "guest's nearest atoms' distances, Å": {"Mo": [2.13, 2.25, 2.25], "Al": [2.36, 2.36]}, "guest's Bader charge, e": -1.47, "guest's Bader volume, Å³": 16.0, "quanta of the guest's vibrations, meV": [37, 40, 73], "relaxation volume, Å³": 19.5, "strain energy of the fixed cell, eV": 0.14, "atoms around the guest (x y z from it, Å)": "Mo -1.50 -1.50 0.00; Mo 0.43 1.75 -1.33; Mo 1.75 0.43 1.33; Al -0.96 1.70 1.33; Al 1.70 -0.96 -1.33; Mo -0.92 -0.94 2.45; Mo -0.94 -0.92 -2.45; Mo 1.48 -2.14 1.20; Mo -2.14 1.48 -1.20"}}, "at the Al vacancy": {"lone vacancy's formation energy, eV": {"r²SCAN": 3.8, "r²SCAN+rVV10": 3.88, "PBEsol": 3.75, "RPBE": 3.52}, "solution energy, with the making of the vacancy, eV": {"from P₂ gas": {"static": {"r²SCAN": -0.78, "r²SCAN+rVV10": -1.02, "PBEsol": -1.26, "RPBE": -0.45}, "with zero-point energies": {"r²SCAN": -0.76, "r²SCAN+rVV10": -1.0, "PBEsol": -1.24, "RPBE": -0.43}}, "from PH₃, leaving H₂": {"static": {"r²SCAN": 0.2, "r²SCAN+rVV10": -0.05, "PBEsol": -0.18, "RPBE": 0.36}, "with zero-point energies": {"r²SCAN": 0.0, "r²SCAN+rVV10": -0.24, "PBEsol": -0.38, "RPBE": 0.17}}}, "binding energy, eV": {"static": {"r²SCAN": 7.95, "r²SCAN+rVV10": 8.15, "PBEsol": 8.06, "RPBE": 7.33}, "with zero-point energies": {"r²SCAN": 7.98, "r²SCAN+rVV10": 8.19, "PBEsol": 8.09, "RPBE": 7.36}}, "agreement": "r²SCAN, r²SCAN+rVV10, PBEsol and RPBE put the static binding energy from 7.33 to 8.15 eV, a spread of 10% of r²SCAN's value.", "log₁₀ of the vacancies per host atom that would trap half of the guests": {"100 °C": {"r²SCAN": -107.6, "r²SCAN+rVV10": -110.4, "PBEsol": -109.1, "RPBE": -99.3}, "400 °C": {"r²SCAN": -59.7, "r²SCAN+rVV10": -61.3, "PBEsol": -60.5, "RPBE": -55.1}, "800 °C": {"r²SCAN": -37.5, "r²SCAN+rVV10": -38.5, "PBEsol": -38.0, "RPBE": -34.6}}, "in r²SCAN": {"form": "The guest is on a site of Al, 0.0 Å from its centre.", "guest's nearest atoms' distances, Å": {"Mo": [2.74, 2.74, 2.74, 2.74, 2.74, 2.74, 2.74, 2.74, 2.74, 2.74, 2.74, 2.74]}, "guest's Bader charge, e": -1.11, "guest's Bader volume, Å³": 16.1, "quanta of the guest's vibrations, meV": [29, 29, 29], "relaxation volume, Å³": -3.4, "strain energy of the fixed cell, eV": 0.0, "atoms around the guest (x y z from it, Å)": "Mo 1.24 0.00 2.45; Mo -2.45 1.24 0.00; Mo 0.00 -2.45 -1.24; Mo -2.45 -1.24 0.00; Mo -1.24 0.00 2.45; Mo 0.00 -2.45 1.24; Mo 0.00 2.45 -1.24; Mo 1.24 0.00 -2.45; Mo 2.45 1.24 0.00; Mo 0.00 2.45 1.24; Mo 2.45 -1.24 0.00; Mo -1.24 0.00 -2.45"}}, "at the Mo vacancy": {"lone vacancy's formation energy, eV": {"r²SCAN": 3.36, "r²SCAN+rVV10": 3.47, "PBEsol": 3.35, "RPBE": 3.05}, "solution energy, with the making of the vacancy, eV": {"from P₂ gas": {"static": {"r²SCAN": -0.1, "r²SCAN+rVV10": -0.31, "PBEsol": -0.49, "RPBE": 0.22}, "with zero-point energies": {"r²SCAN": -0.08, "r²SCAN+rVV10": -0.29, "PBEsol": -0.48, "RPBE": 0.24}}, "from PH₃, leaving H₂": {"static": {"r²SCAN": 0.88, "r²SCAN+rVV10": 0.67, "PBEsol": 0.58, "RPBE": 1.03}, "with zero-point energies": {"r²SCAN": 0.68, "r²SCAN+rVV10": 0.47, "PBEsol": 0.39, "RPBE": 0.84}}}, "binding energy, eV": {"static": {"r²SCAN": 6.82, "r²SCAN+rVV10": 7.03, "PBEsol": 6.9, "RPBE": 6.2}, "with zero-point energies": {"r²SCAN": 6.86, "r²SCAN+rVV10": 7.06, "PBEsol": 6.93, "RPBE": 6.23}}, "agreement": "r²SCAN, r²SCAN+rVV10, PBEsol and RPBE put the static binding energy from 6.20 to 7.03 eV, a spread of 12% of r²SCAN's value.", "log₁₀ of the vacancies per host atom that would trap half of the guests": {"100 °C": {"r²SCAN": -93.1, "r²SCAN+rVV10": -95.9, "PBEsol": -94.0, "RPBE": -84.6}, "400 °C": {"r²SCAN": -51.9, "r²SCAN+rVV10": -53.5, "PBEsol": -52.5, "RPBE": -47.3}, "800 °C": {"r²SCAN": -32.9, "r²SCAN+rVV10": -33.8, "PBEsol": -33.2, "RPBE": -29.9}}, "in r²SCAN": {"form": "The guest is on a site of Al, 0.03 Å from its centre. An atom of Al (2.8 Å from the guest) stands on a site of Mo.", "guest's nearest atoms' distances, Å": {"Mo": [2.69, 2.69, 2.69, 2.74, 2.74, 2.74, 2.74, 2.76, 2.77, 2.77, 2.77], "Al": [2.82]}, "guest's Bader charge, e": -1.16, "guest's Bader volume, Å³": 16.6, "quanta of the guest's vibrations, meV": [26, 30, 30], "relaxation volume, Å³": -3.0, "strain energy of the fixed cell, eV": 0.0, "atoms around the guest (x y z from it, Å)": "Mo 0.00 -2.41 1.18; Mo 0.00 2.41 1.18; Mo -1.26 0.00 2.38; Mo 2.44 1.24 -0.02; Mo 2.44 -1.24 -0.02; Mo -2.45 1.24 -0.04; Mo -2.45 -1.24 -0.04; Mo -1.23 0.00 -2.47; Mo 1.24 0.00 -2.48; Mo -0.01 -2.46 -1.29; Mo -0.01 2.46 -1.29; Al 1.26 0.00 2.52"}}}, "run_times": ["a perfect crystal, relaxed in r²SCAN in VASP, 4 runs (1 to 8 atoms): 50 to 393 s each on 32 vCPUs (AMD EPYC, Intel Xeon).", "a perfect crystal, relaxed in PBEsol in VASP, 3 runs (1 to 8 atoms): 27 to 182 s each on 32 vCPUs (AMD EPYC).", "a perfect crystal, relaxed in RPBE in VASP, 3 runs (1 to 8 atoms): 27 to 259 s each on 32 vCPUs (AMD EPYC, Intel Xeon).", "a perfect crystal, relaxed in r²SCAN+rVV10 in VASP, 3 runs (1 to 8 atoms): 50 to 359 s each on 32 vCPUs (AMD EPYC, Intel Xeon).", "a reference gas, relaxed in r²SCAN in VASP, with its vibrations, 3 runs (2 to 4 atoms): 186 to 377 s each on 16 vCPUs (AMD EPYC).", "a reference gas, relaxed in PBEsol in VASP, with its vibrations, 3 runs (2 to 4 atoms): 65 to 195 s each on 16 vCPUs (AMD EPYC, Intel Xeon).", "a reference gas, relaxed in RPBE in VASP, with its vibrations, 3 runs (2 to 4 atoms): 90 to 153 s each on 16 vCPUs (AMD EPYC).", "a reference gas, relaxed in r²SCAN+rVV10 in VASP, with its vibrations, 3 runs (2 to 4 atoms): 446 to 859 s each on 16 vCPUs (AMD EPYC).", "single points in r²SCAN and r²SCAN+rVV10 in VASP, with Bader charges by critic2, and r²SCAN's levels on the fine mesh, 8 runs (127 to 129 atoms): 3,051 to 10,885 s each on 32 vCPUs (AMD EPYC, Intel Xeon).", "a PBEsol single point in VASP, on the coarse mesh, 8 runs (127 to 129 atoms): 1,305 to 2,004 s each on 16 vCPUs (AMD EPYC, Intel Xeon).", "a RPBE single point in VASP, on the coarse mesh, 8 runs (127 to 129 atoms): 1,434 to 2,424 s each on 16 vCPUs (AMD EPYC, Intel Xeon).", "a search for forms and paths with the learned potential PET-MAD-S 1.6, which only proposes structures (129 atoms): 2,394 s on 8 vCPUs (AMD EPYC).", "a search for forms and paths with the learned potential PET-OMat-S 1.0, which only proposes structures (129 atoms): 1,457 s on 8 vCPUs (AMD EPYC).", "the choice of the next runs, with any further paths from the learned potential PET-MAD-S 1.6, 4 runs: 2 to 3 s each on 4 vCPUs (AMD EPYC).", "a r²SCAN single point in VASP, to screen a proposed structure, 16 runs (127 to 129 atoms): 1,240 to 6,290 s each on 16 vCPUs (AMD EPYC, Intel Xeon).", "a r²SCAN relaxation in VASP, with the guest's force constants, 5 runs (128 to 129 atoms): 6,238 to 12,557 s each on 32 vCPUs (AMD EPYC, Intel Xeon).", "a r²SCAN search for a saddle in VASP, with the guest's force constants and a descent to its ends, 2 runs (129 atoms): 18,460 to 34,075 s each on 32 vCPUs (AMD EPYC).", "PBEsol single points in VASP, with and without spin, 4 runs (128 to 129 atoms): 3,233 to 4,401 s each on 16 vCPUs (AMD EPYC, Intel Xeon).", "a search for single sites' forms with the learned potential PET-MAD-S 1.6, which only proposes structures, 2 runs (127 atoms): 250 to 539 s each on 4 vCPUs (AMD EPYC).", "a search for single sites' forms with the learned potential PET-OMat-S 1.0, which only proposes structures, 2 runs (127 atoms): 155 to 179 s each on 4 vCPUs (AMD EPYC).", "a r²SCAN relaxation in VASP, 2 runs (127 atoms): 3,130 to 4,053 s each on 32 vCPUs (AMD EPYC, Intel Xeon).", "a search for the guest's forms at a vacancy with the learned potential PET-MAD-S 1.6, which only proposes structures, 4 runs (128 atoms): 247 to 765 s each on 8 vCPUs (AMD EPYC, Intel Xeon).", "a search for the guest's forms at a vacancy with the learned potential PET-OMat-S 1.0, which only proposes structures, 2 runs (128 atoms): 157 to 267 s each on 8 vCPUs (AMD EPYC)."]}